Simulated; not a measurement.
{"series": "The (50-52) twin boundary in WC type crystals", "what_changes": "the crystal", "about": "These values are gathered from the members' own records, and the series may have further members that aren't given here. A pair of members is compared in the methods that have both. The methods disagree on it if two put it in opposite orders, each by more than any stated margin, and it's otherwise too close to tell if one is within that margin. Signs are counted likewise. A percentage is null where the mean size is within the margin. Agreement between methods doesn't show that they're right.", "quantities": [{"quantity": "the boundary's energy, in J/m²"}, {"quantity": "the work of separation, in J/m²"}, {"quantity": "the excess volume, in Å³/Å²", "methods_and_checks": ["DFT at 0 K in the DFT code, on the lowest form that a search with potentials found, but for any that was set aside. r²SCAN relaxed it, and PBEsol and RPBE are single points, scaled to their own bulk volumes. The boundary has the crystal's own composition. The parted faces keep the boundary's repeat, with no larger reconstruction, and may keep part of the boundary. A larger repeat or a further search may find a weaker cut. Our energies of conducting compounds' boundaries have no lab check, as we found no usable measurement."], "members": [{"member": "MoP", "note": "Few or none of the search's random starts led straight to this form, so a lower one may well exist. The grains are distorted even in their middles (an atom's neighbours lie up to 0.15 Å from their places), so the two boundaries interact. ", "r²SCAN": 0.17}, {"member": "TaN", "note": "Few or none of the search's random starts led straight to this form, so a lower one may well exist.", "r²SCAN": 0.64}, {"member": "WC", "r²SCAN": 0.16}]}]}